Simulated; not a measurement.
{"property": "wetting of a surface by a metal: the energies of its first pseudomorphic layers", "metal": "Ir", "substrate": "Al(100)", "series": ["Whole layers on Al(100), by the metal", "Whole layers of Ir, by the substrate"], "slab": "The slab was cut from the bulk crystal, and its lowest 2 atoms are held. Its cell has 9 atoms.", "method": "Plane-wave PAW DFT, with a dipole correction, a 17×17 k-mesh and 0.15 eV of Gaussian smearing, from which the energies are extrapolated to none. r²SCAN+rVV10 (cutoff 570 eV) chose the structures. PBEsol (420 eV), rev-vdW-DF2 (420 eV) and RPBE (420 eV) relaxed those again wherever they give a value, with no wider search. Each of these has its own lattice constant. In the DFT code each final energy had a search for lower electronic states with collinear spins, which doesn't try every magnetic order. There is no spin–orbit, zero-point or thermal term, and no vibrations were calculated. The free atom is in each method's lowest state, which needn't be the real atom's.", "search": "Each layer has one atom in the face's smallest cell. It was relaxed from each deep hollow of the best stack so far. Each method then relaxed the best again from a shifted start with no symmetry, while the other places may be saddles. The buried layer began as the first, with its atom and the substrate's top one swapped. The face's smallest cell allows nothing with a longer period, such as a slightly denser or looser layer, a dislocation, a ripple, or an alloy or antiferromagnetic order within a layer, any of which could lie lower. The clean face is unreconstructed too, which favours wetting where the real one reconstructs.", "definitions": "A layer's energy is the best stack's with it less the best without it, for each atom, over the unstrained bulk metal. If the first is negative, a whole layer is lower than large islands on this bare surface, so the metal wets it in equilibrium. If it's positive, this pseudomorphic layer alone doesn't wet.", "known_errors": "This method missed our own mark against measurements. In r²SCAN+rVV10 the first layer's sign gave the observed growth in 29 of 35 pairs, and wrongly said 'wets' in 1 and 'does not wet' in 5, while guessing that metals alone are wetted gets 29. Most of the latter misses are cobalt's. Real growth needn't be in equilibrium, and no nitride or carbide was among those pairs. On twelve of their own faces, metals' layers, which should be zero, were within 0.04 eV of it (about 1% of their cohesive energies). The smallest cell can hold a layer that isn't stable. Growing a stack layer by layer can miss a lower one. ", "layers'_energies_over_the_bulk_metal_eV": {"layer 1": {"r²SCAN+rVV10": -0.1, "PBEsol": -0.05, "rev-vdW-DF2": -0.1, "RPBE": -0.27}, "layer 2": {"r²SCAN+rVV10": 0.7, "PBEsol": 0.69, "rev-vdW-DF2": 0.71, "RPBE": 0.67}, "layer 3": {"r²SCAN+rVV10": -0.12, "PBEsol": -0.1, "rev-vdW-DF2": -0.1, "RPBE": -0.1}}, "agreement_on_the_sign": {"layer 1": "all 4 methods agree", "layer 2": "all 4 methods agree", "layer 3": "all 4 methods agree"}, "first_layer's_change_of_the_surface_energy_J_per_m2": {"r²SCAN+rVV10": -0.21, "PBEsol": -0.1, "rev-vdW-DF2": -0.19, "RPBE": -0.53}, "first_layer's_binding_against_free_atoms_eV": {"r²SCAN+rVV10": 7.68, "PBEsol": 8.43, "rev-vdW-DF2": 7.8, "RPBE": 6.8}, "first_layer_buried_under_the_substrate's_top_layer_over_lying_on_it_eV": {"r²SCAN+rVV10": -1.56, "PBEsol": -1.51, "rev-vdW-DF2": -1.44, "RPBE": -1.28}, "free_atom's_unpaired_electrons": {"r²SCAN+rVV10": 3.0, "PBEsol": 3.0, "rev-vdW-DF2": 3.0, "RPBE": 3.0}, "bulk_metal_cohesive_energy_eV": {"r²SCAN+rVV10": 7.58, "PBEsol": 8.38, "rev-vdW-DF2": 7.71, "RPBE": 6.53}, "in_r²SCAN+rVV10": {"surface_cell_ang": [[2.821, 0.0], [0.0, 2.821]], "bulk_metal": "fcc, with a = 3.834 Å", "principal_strains_of_the_layers_percent": {"against its own fcc (100)": [4.1, 4.1]}, "clean_slab": {"work_function_eV": 4.38}, "with 1 layer": {"neighbours_beneath_from_the_first_layer_up": ["4 Al at 2.46 Å, and straight above Al at a depth of 3.57 Å"], "Hirshfeld_moments_from_the_first_layer_up_muB": [0.0], "top_layer's_d_band_centre_within_-10_to_8_eV_of_the_Fermi_level_eV": -1.7, "work_function_eV": 5.17, "atoms_ang": ["Al 0.000 0.000 2.000", "Al 1.410 1.410 3.995", "Al 0.000 0.000 5.997", "Al 1.410 1.410 7.988", "Al 0.000 0.000 9.993", "Al 1.410 1.410 11.990", "Al 0.000 0.000 13.977", "Al 1.410 1.410 16.014", "Al 0.000 0.000 18.145", "Ir 1.410 1.410 19.588"]}, "with 2 layers": {"neighbours_beneath_from_the_first_layer_up": ["4 Al at 2.61 Å, and straight above Al at a depth of 3.75 Å", "4 Ir at 2.68 Å, and straight above Al at a depth of 3.47 Å"], "Hirshfeld_moments_from_the_first_layer_up_muB": [0.0, 0.0], "top_layer's_d_band_centre_within_-10_to_8_eV_of_the_Fermi_level_eV": -1.91, "work_function_eV": 5.89, "atoms_ang": ["Al 0.000 0.000 2.000", "Al 1.410 1.410 3.995", "Al 0.000 0.000 5.997", "Al 1.410 1.410 7.982", "Al 0.000 0.000 9.982", "Al 1.410 1.410 11.978", "Al 0.000 0.000 13.950", "Al 1.410 1.410 15.983", "Al 0.000 0.000 18.046", "Ir 1.410 1.410 19.728", "Ir 2.821 2.821 21.516"]}, "with 3 layers": {"neighbours_beneath_from_the_first_layer_up": ["4 Al at 2.56 Å, and straight above Al at a depth of 3.70 Å", "4 Ir at 2.78 Å, and straight above Al at a depth of 3.54 Å", "4 Ir at 2.62 Å, and straight above Ir at a depth of 3.64 Å"], "Hirshfeld_moments_from_the_first_layer_up_muB": [0.0, 0.0, 0.0], "top_layer's_d_band_centre_within_-10_to_8_eV_of_the_Fermi_level_eV": -2.04, "work_function_eV": 5.81, "atoms_ang": ["Al 0.000 0.000 2.000", "Al 1.410 1.410 3.995", "Al 0.000 0.000 5.994", "Al 1.410 1.410 7.981", "Al 0.000 0.000 9.981", "Al 1.410 1.410 11.974", "Al 0.000 0.000 13.953", "Al 1.410 1.410 15.984", "Al 0.000 0.000 18.083", "Ir 1.410 1.410 19.685", "Ir 2.821 2.821 21.620", "Ir 4.232 4.232 23.321"]}, "with the buried layer": {"top_atoms_ang": ["Al 0.000 0.000 13.935", "Al 1.410 1.410 15.983", "Ir 0.000 0.000 17.628", "Al 1.410 1.410 19.249"]}}, "run_times": ["r²SCAN+rVV10 relaxation of a bulk metal in the DFT code, 2 runs (1 atoms): 7 to 12 s each on 8 vCPUs (AMD EPYC).", "r²SCAN+rVV10 relaxation of a clean slab (9 atoms): 28 s on 16 vCPUs (AMD EPYC).", "r²SCAN+rVV10 relaxation of whole layers, with the search for lower states, in the DFT code, 4 runs (10 to 12 atoms): 75 to 168 s each on 8 vCPUs (AMD EPYC).", "r²SCAN+rVV10 relaxation of whole layers from a shifted start, with no symmetry, in the DFT code, 8 runs (10 to 12 atoms): 51 to 143 s each on 8 vCPUs (AMD EPYC).", "PBEsol relaxation of a bulk metal in the DFT code, 2 runs (1 atoms): 5 to 8 s each on 8 vCPUs (AMD EPYC).", "PBEsol relaxation of a clean slab (9 atoms): 7 s on 16 vCPUs (AMD EPYC).", "PBEsol relaxation of whole layers, with the search for lower states, in the DFT code, 4 runs (10 to 12 atoms): 24 to 53 s each on 8 vCPUs (AMD EPYC).", "PBEsol relaxation of whole layers from a shifted start, with no symmetry, in the DFT code, 4 runs (10 to 12 atoms): 21 to 78 s each on 8 vCPUs (AMD EPYC).", "rev-vdW-DF2 relaxation of a bulk metal in the DFT code, 2 runs (1 atoms): 6 to 7 s each on 8 vCPUs (AMD EPYC).", "rev-vdW-DF2 relaxation of a clean slab (9 atoms): 8 s on 16 vCPUs (AMD EPYC).", "rev-vdW-DF2 relaxation of whole layers, with the search for lower states, in the DFT code, 4 runs (10 to 12 atoms): 31 to 54 s each on 8 vCPUs (AMD EPYC).", "rev-vdW-DF2 relaxation of whole layers from a shifted start, with no symmetry, in the DFT code, 4 runs (10 to 12 atoms): 37 to 67 s each on 8 vCPUs (AMD EPYC, Intel Xeon).", "RPBE relaxation of a bulk metal in the DFT code, 2 runs (1 atoms): 6 to 9 s each on 8 vCPUs (AMD EPYC).", "RPBE relaxation of a clean slab (9 atoms): 6 s on 16 vCPUs (AMD EPYC).", "RPBE relaxation of whole layers, with the search for lower states, in the DFT code, 4 runs (10 to 12 atoms): 28 to 57 s each on 8 vCPUs (AMD EPYC).", "RPBE relaxation of whole layers from a shifted start, with no symmetry, in the DFT code, 4 runs (10 to 12 atoms): 21 to 49 s each on 8 vCPUs (AMD EPYC).", "r²SCAN+rVV10 single point of a clean slab, with the search for lower states, in the DFT code (9 atoms): 38 s on 16 vCPUs (AMD EPYC).", "r²SCAN+rVV10 states of a free atom in the DFT code (1 atoms): 242 s on 8 vCPUs (AMD EPYC).", "PBEsol single point of a clean slab, with the search for lower states, in the DFT code (9 atoms): 17 s on 16 vCPUs (AMD EPYC).", "PBEsol states of a free atom in the DFT code (1 atoms): 30 s on 8 vCPUs (AMD EPYC).", "rev-vdW-DF2 single point of a clean slab, with the search for lower states, in the DFT code (9 atoms): 21 s on 16 vCPUs (AMD EPYC).", "rev-vdW-DF2 states of a free atom in the DFT code (1 atoms): 164 s on 8 vCPUs (AMD EPYC).", "RPBE single point of a clean slab, with the search for lower states, in the DFT code (9 atoms): 20 s on 16 vCPUs (AMD EPYC).", "RPBE states of a free atom in the DFT code (1 atoms): 49 s on 8 vCPUs (AMD EPYC)."]}